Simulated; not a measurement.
{"property": "how strain changes a point defect's energies", "host": "diamond", "formula": "C", "defect": "Co on a site of C", "symbol": "Co_C", "method": "Plane-wave PAW DFT in our DFT code, in a supercell of 256 sites with one k-point away from Γ, Gaussian smearing of 0.01 eV and no symmetry, at 0 K and without vibrations, dispersion or spin–orbit coupling. Each charge starts from its own lowest site, structure and spin, which a search of many sites, rebonded shapes and random moves had found in r²SCAN and HSE06, without strain. HSE06 relaxed the atoms to 0.005 eV/Å without strain, and to 0.01 at each strain of the series. DD-r²SCAN and r²SCAN each moved the atoms again, without strain. Each method has its own lattice and elastic constants, and its cutoff's middle is 390 eV in HSE06, 570 eV in DD-r²SCAN and 570 eV in r²SCAN. DD-r²SCAN is a dielectric-dependent global hybrid on r²SCAN, whose 17.3% of exact exchange is the inverse of r²SCAN's optical permittivity. G₀W₀ gives only the slope of the host's gap, on r²SCAN's orbitals and lattice and among 6×6×6 k-points. Each relaxed cell was searched for lower electronic states, with an open shell's net spin held. A strained one starts from the unstrained structure and magnetic order, so another form may come lower under strain. Dipoles come from the stress less the perfect supercell's, averaged over the defect's own symmetry. Charged formation energies have Kumagai and Oba's correction, with r²SCAN's static permittivity and its slope in the strain. Their dipoles take the band edge's own slope, in place of the program's estimated offset.", "known_error": "Against measurements, and as a share of their mean size, HSE06 missed the volumes of 12 dopants in Si, Ge, GaAs and diamond by 20% on average, the pressure shifts of 16 levels in Si, Ge, GaAs and InP by 19%, and the traceless dipoles of 6 defects in Si and diamond by 26%, with every clear sign right. Most of those levels' shifts are largely the band's own. No other host was checked, and so no oxide or nitride.", "definitions": "Strain and stress are positive in tension. The conventional cell's a lies along x and its b in the plane of x and y, and tensors are listed as xx, yy, zz, yz, xz and xy. The elastic dipole is minus the formation energy's slope in the strain, with the atoms' chemical potentials fixed. The relaxation volume is that energy's slope in the pressure, where 1 Å³ is 6.24 meV/GPa. It's the crystal's change of volume at a fixed number of sites. An atom's listed neighbours are only its nearest, and may leave out bonds that are over about a tenth longer. A charged defect's values depend on where its electrons go, and have the Fermi level tied to the valence band's top unless they name the conduction band. Where a strain splits either edge, dipoles and slopes take its mean, while the series takes the highest valence state and the lowest conduction one. Under biaxial strain the crystal is a film on the named plane with a free face, and under uniaxial stress a bar along the named direction with free sides, both by linear elasticity. Slopes are for the printed orientation under each equivalent plane or direction. The series takes at each sign the one that lowers the energy most, as if the defect could turn. Each charge is oriented and turned by itself, so the difference of two charges' printed slopes needn't be a level's.", "notes": ["By the search it can also take the charge -2, at which it wasn't strained.", "At a biaxial strain of +1% in HSE06, the charge -1 may have changed its form, as its energy is 36 meV lower than the stresses account for.", "At some strains the program doubted the state or energy of the charge -1 (changed_orbitals)."], "host_crystal": {"space_group": "Fd-3m", "a_b_c_Å": {"HSE06": [3.545, 3.545, 3.545], "DD-r²SCAN": [3.546, 3.546, 3.546], "r²SCAN": [3.56, 3.56, 3.56]}, "volume_per_atom_Å3": {"HSE06": 5.57, "DD-r²SCAN": 5.57, "r²SCAN": 5.64}, "bulk_modulus_GPa": {"HSE06": 471, "DD-r²SCAN": 471, "r²SCAN": 451}, "elastic_constants_in_HSE06_GPa": {"C11": 1138, "C12": 137, "C44": 609}, "band_gap_eV": {"HSE06": 5.33, "DD-r²SCAN": 5.62, "r²SCAN": 4.36}, "gap_under_pressure_meV_per_GPa": {"HSE06": 5.3, "DD-r²SCAN": 5.5, "r²SCAN": 5.2, "G₀W₀": 6.2}, "dipole_to_add_per_unit_charge_for_the_conduction_band_in_HSE06_eV": [2.5, 2.5, 2.5, 0.0, 0.0, 0.0]}, "states": [{"charge": 1, "net_spin_μB": 0, "structure_in_HSE06": {"point_group_within_0.04_Å": "-43m", "in_words": "One Co has 4 C at 1.73 Å, and lies on a site of C, which in the perfect crystal has 4 neighbours at a mean 1.53 Å.", "nearest_atoms_Å": ["Co 0.00 0.00 0.00", "C 1.00 -1.00 -1.00", "C -1.00 1.00 -1.00", "C -1.00 -1.00 1.00", "C 1.00 1.00 1.00"]}, "Bader_charges_and_volumes_in_HSE06": "Co +0.66 e and 7.6 Å³", "elastic_dipole_eV": {"HSE06": [21.0, 21.0, 21.0, 0.0, 0.0, 0.0], "DD-r²SCAN": [21.1, 21.1, 21.1, 0.0, 0.0, 0.0], "r²SCAN": [21.0, 21.0, 21.0, 0.0, 0.0, 0.0]}, "relaxation_volume_Å3": {"HSE06": 7.2, "DD-r²SCAN": 7.2, "r²SCAN": 7.4}, "relaxation_volume_with_the_Fermi_level_at_the_conduction_band_Å3": {"HSE06": 8.0, "DD-r²SCAN": 8.1, "r²SCAN": 8.3}, "slopes_of_the_formation_energy": {"meV_per_%_of_biaxial_strain": {"(0 0 1), (0 1 0), (1 0 0)": {"HSE06": -370, "DD-r²SCAN": -376, "r²SCAN": -374}}, "meV_per_%_of_strain_under_uniaxial_stress": {"[1 1 0], [1 -1 0], [1 0 -1], [0 1 1], [1 0 1], [0 1 -1]": {"HSE06": -183, "DD-r²SCAN": -186, "r²SCAN": -185}}}}, {"charge": 0, "net_spin_μB": 1, "structure_in_HSE06": {"point_group_within_0.04_Å": "mm2", "in_words": "One Co has 4 C at 1.73 to 1.75 Å, and lies on a site of C, which in the perfect crystal has 4 neighbours at a mean 1.53 Å. The largest moments, in μB, are 0.55 on Co, 0.11 on C and 0.11 on C.", "nearest_atoms_Å": ["Co 0.00 0.00 0.00", "C -0.88 1.05 -1.05", "C -0.88 -1.05 1.05", "C 1.08 -0.97 -0.97", "C 1.08 0.97 0.97"]}, "Bader_charges_and_volumes_in_HSE06": "Co +0.69 e and 7.6 Å³", "elastic_dipole_eV": {"HSE06": [17.5, 25.2, 25.2, -7.7, 0.0, 0.0], "DD-r²SCAN": [17.5, 25.5, 25.5, -7.7, 0.0, 0.0], "r²SCAN": [17.3, 24.8, 24.8, -7.1, 0.0, 0.0]}, "relaxation_volume_Å3": {"HSE06": 7.7, "DD-r²SCAN": 7.8, "r²SCAN": 7.9}, "slopes_of_the_formation_energy": {"meV_per_%_of_biaxial_strain": {"(0 0 1), (0 1 0)": {"HSE06": -366, "DD-r²SCAN": -373, "r²SCAN": -368}, "(1 0 0)": {"HSE06": -462, "DD-r²SCAN": -470, "r²SCAN": -458}}, "meV_per_%_of_strain_under_uniaxial_stress": {"[1 1 0], [1 -1 0], [1 0 -1], [1 0 1]": {"HSE06": -181, "DD-r²SCAN": -185, "r²SCAN": -181}, "[0 1 1]": {"HSE06": -152, "DD-r²SCAN": -155, "r²SCAN": -154}, "[0 1 -1]": {"HSE06": -306, "DD-r²SCAN": -311, "r²SCAN": -298}}}}, {"charge": -1, "net_spin_μB": 2, "structure_in_HSE06": {"point_group_within_0.04_Å": "3m", "in_words": "One Co has 4 C at 1.75 Å, and lies on a site of C, which in the perfect crystal has 4 neighbours at a mean 1.53 Å. The largest moments, in μB, are 1.23 on Co, 0.11 on C, 0.11 on C and 0.11 on C.", "nearest_atoms_Å": ["Co 0.00 0.00 0.00", "C 1.01 -1.01 -1.01", "C -0.96 0.96 -1.10", "C -0.96 -1.10 0.96", "C 1.10 0.96 0.96"]}, "Bader_charges_and_volumes_in_HSE06": "Co +0.70 e and 7.7 Å³", "elastic_dipole_eV": {"HSE06": [25.3, 25.3, 25.3, -4.6, 4.6, 4.6], "DD-r²SCAN": [25.5, 25.5, 25.5, -4.6, 4.6, 4.6], "r²SCAN": [24.5, 24.5, 24.5, -4.3, 4.3, 4.3]}, "relaxation_volume_Å3": {"HSE06": 8.6, "DD-r²SCAN": 8.7, "r²SCAN": 8.7}, "relaxation_volume_with_the_Fermi_level_at_the_conduction_band_Å3": {"HSE06": 7.8, "DD-r²SCAN": 7.8, "r²SCAN": 7.9}, "slopes_of_the_formation_energy": {"meV_per_%_of_biaxial_strain": {"(0 0 1), (0 1 0), (1 0 0)": {"HSE06": -445, "DD-r²SCAN": -454, "r²SCAN": -437}}, "meV_per_%_of_strain_under_uniaxial_stress": {"[1 1 0], [1 0 1], [0 1 -1]": {"HSE06": -267, "DD-r²SCAN": -271, "r²SCAN": -259}, "[1 -1 0], [1 0 -1], [0 1 1]": {"HSE06": -174, "DD-r²SCAN": -178, "r²SCAN": -172}}}}], "levels": [{"transition": "(+1/0)", "above_the_valence_band_eV": {"HSE06": 1.88, "DD-r²SCAN": 2.0, "r²SCAN": 1.59}, "growth_of_its_distance_from_the_valence_band_meV_per_GPa": {"HSE06": 3, "DD-r²SCAN": 4, "r²SCAN": 3}, "growth_of_its_distance_from_the_conduction_band_meV_per_GPa": {"HSE06": 2, "DD-r²SCAN": 2, "r²SCAN": 2}}, {"transition": "(0/-1)", "above_the_valence_band_eV": {"HSE06": 3.3, "DD-r²SCAN": 3.42, "r²SCAN": 2.96}, "growth_of_its_distance_from_the_valence_band_meV_per_GPa": {"HSE06": 6, "DD-r²SCAN": 6, "r²SCAN": 5}, "growth_of_its_distance_from_the_conduction_band_meV_per_GPa": {"HSE06": 0, "DD-r²SCAN": 0, "r²SCAN": 0}}], "agreement_of_the_methods": "Each of the defect's volumes and slopes has 3 methods. Of the 16 that aren't close to zero, they agree on every sign, and their range is a median 3% of the largest size. They agree on the order of the charges' volumes. With r²SCAN in VASP at 600 eV, on the same lattice, elastic constants and k-points, the relaxation volume of the charge 0 is 7.8 Å³ against 7.9, which differs by 2% of the host's volume per atom. Its dipole's components change by up to 0.3 eV and its principal values by 0.3, of at most 31.9.", "series_in_HSE06": {"hydrostatic_pressure": {"volume_change_%": [-1.5, 0.0, 1.5], "pressure_GPa": [7.27, 0.0, -6.85], "band_gap_eV": [5.365, 5.327, 5.29], "charge_+1": {"change_in_formation_energy_meV": [320, 0, -311], "the_same_at_the_conduction_band_meV": [358, 0, -348], "mean_distance_from_Co_to_its_4_nearest_C_Å": [1.722, 1.73, 1.738]}, "charge_0": {"change_in_formation_energy_meV": [344, 0, -336], "mean_distance_from_Co_to_its_4_nearest_C_Å": [1.728, 1.736, 1.743]}, "charge_-1": {"change_in_formation_energy_meV": [384, 0, -376], "mean_distance_from_Co_to_its_4_nearest_C_Å": [1.742, 1.749, 1.757]}, "(+1/0)_above_the_valence_band_eV": [1.904, 1.88, 1.855], "(0/-1)_above_the_valence_band_eV": [3.339, 3.299, 3.259]}, "biaxial_strain_on_(0 0 1)_unless_another_is_named": {"strain_%": [-2.0, -1.0, 0.0, 1.0, 2.0], "stress_GPa": [-26.75, -12.89, 0.0, 11.97, 23.08], "volume_change_per_unit_strain": 1.76, "band_gap_eV": [5.068, 5.2, 5.327, 4.951, 4.59], "rise_of_the_valence_top_beyond_its_mean_slope_meV": [146, 69, 0, 130, 254], "what_spin–orbit_coupling_would_add_to_that_rise_meV": [0, 0, 0, -5, -5], "charge_+1": {"change_in_formation_energy_meV": [887, 440, 0, -239, -481], "the_same_at_the_conduction_band_meV": [628, 313, 0, -615, -1218], "mean_distance_from_Co_to_its_4_nearest_C_Å": [1.712, 1.721, 1.73, 1.739, 1.748]}, "charge_0": {"plane": ["(0 0 1)", "(0 0 1)", null, "(1 0 0)", "(1 0 0)"], "change_in_formation_energy_meV": [652, 345, 0, -460, -914], "mean_distance_from_Co_to_its_4_nearest_C_Å": [1.718, 1.727, 1.736, 1.745, 1.753]}, "charge_-1": {"change_in_formation_energy_meV": [661, 346, 0, -668, -1350], "mean_distance_from_Co_to_its_4_nearest_C_Å": [1.732, 1.741, 1.749, 1.758, 1.767]}, "(+1/0)_above_the_valence_band_eV": [1.645, 1.785, 1.88, 1.659, 1.447], "(0/-1)_above_the_valence_band_eV": [3.307, 3.3, 3.299, 3.091, 2.863]}, "uniaxial_stress_along_[1 1 0]_unless_another_is_named": {"strain_%": [-1.0, 0.0, 1.0], "stress_GPa": [-12.67, 0.0, 11.93], "volume_change_per_unit_strain": 0.87, "band_gap_eV": [5.246, 5.327, 5.129], "rise_of_the_valence_top_beyond_its_mean_slope_meV": [52, 0, 63], "what_spin–orbit_coupling_would_add_to_that_rise_meV": [-4, 0, -4], "charge_+1": {"change_in_formation_energy_meV": [234, 0, -121], "the_same_at_the_conduction_band_meV": [153, 0, -319], "mean_distance_from_Co_to_its_4_nearest_C_Å": [1.726, 1.73, 1.734]}, "charge_0": {"direction": ["[0 1 1]", null, "[0 1 -1]"], "change_in_formation_energy_meV": [149, 0, -304], "mean_distance_from_Co_to_its_4_nearest_C_Å": [1.732, 1.736, 1.74]}, "charge_-1": {"direction": ["[1 -1 0]", null, "[1 1 0]"], "change_in_formation_energy_meV": [97, 0, -331], "mean_distance_from_Co_to_its_4_nearest_C_Å": [1.745, 1.749, 1.754]}, "(+1/0)_above_the_valence_band_eV": [1.794, 1.88, 1.697], "(0/-1)_above_the_valence_band_eV": [3.247, 3.299, 3.272]}}, "run_times": ["HSE06 relaxation and search for lower states of the perfect supercell, in our DFT code (256 atoms): 571 s on 8 vCPUs (AMD EPYC).", "HSE06 relaxation and search for lower states, in our DFT code, 4 runs (256 atoms): 25 to 39 s each on one H200.", "HSE06 relaxations and searches for lower states under strain of the perfect supercell, in our DFT code, 5 runs (256 atoms): 35 to 60 s each on one H200.", "HSE06 relaxations and searches for lower states under strain of the perfect supercell, in our DFT code, 2 runs (256 atoms): 37 to 60 s each on one H100.", "HSE06 relaxations and searches for lower states under strain, in our DFT code, 3 runs (256 atoms): 145 to 213 s each on one H200.", "DD-r²SCAN relaxation and search for lower states of the perfect supercell, in our DFT code (256 atoms): 31 s on one H200.", "DD-r²SCAN relaxation and search for lower states, in our DFT code, 3 runs (256 atoms): 44 to 52 s each on one H200.", "r²SCAN relaxation and search for lower states of the perfect supercell, in our DFT code (256 atoms): 198 s on 8 vCPUs (AMD EPYC).", "r²SCAN relaxation and search for lower states, in our DFT code, 3 runs (256 atoms): 228 to 300 s each on 8 vCPUs (AMD EPYC, Intel Xeon)."]}